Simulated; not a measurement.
{"material": "P2₁/c La₂SiO₅(10-1) on Pnma Ca₂Si(001)", "family": "junctions of semiconductors and insulators", "design": {"substrate": "Ca2Si", "film": "La2SiO5", "fit": 1}, "method": "One abrupt interface between two stoichiometric slabs in vacuum, at 0 K, with the film strained to the substrate. Indices are on the axes of each space group's standard setting. Each crystal was relaxed beforehand in r²SCAN+rVV10 in VASP. The learned potential PET-MAD ranked its faces and endings, and with D3 chose the arrangement, and but for magnetic metals and some other magnets set the film's thinning and inner displacements and each slab's far face, which DFT holds as they are. r²SCAN+rVV10 in our DFT code (PAW, 480 eV, dipole correction) relaxed up to 6 Å on each side of the interface, and the same atoms of each slab alone, for up to three pairs of endings. The values are those of the pair with the highest work of separation less the cost of its two cuts, which is the potential's less what the bare slabs gain in DFT. Band edges are those of the unstrained bulk crystals in HSE06, plus any spin–orbit shift from r²SCAN in VASP, lined up by the atoms' potentials in each slab's middle, and followed to the interface along any field there.", "check_against_measurements": {"summary": "The valence offsets were compared with published measurements on 103 pairs, whatever face was measured, and the conduction offsets on 40, many of them derived from measured gaps. They were 0.91 and 0.93 eV off (root mean square). Half of the valence offsets were within 0.38 eV, but 19 missed by over 1 eV, and the worst by 3.9 eV. Sorted afterwards, those with a face that is said to be made neutral by a partly filled plane, or with a warning of a field, did no better than predicting no change, and those with a gap of over 6 eV were about 1.2 eV off. The work and the dipole are unchecked. About a fifth of the library was added after this comparison: most of its magnets, ordered alloys and semimetals, every crystal of over 24 atoms, and those with Pr, Nd or a noble gas.", "properties": {"valence offset": {"bar": "missed, with a mean error in a change of 0.92 eV, against a bar of 0.35 and 1.76 for predicting no change", "least_change_taken_as_resolved": "0.95 eV"}, "conduction offset": {"bar": "missed, with a mean error in a change of 0.70 eV, against a bar of 0.35 and 1.42 for predicting no change", "least_change_taken_as_resolved": "0.95 eV"}}}, "warnings": ["Only those faces of La₂SiO₅ that have small cells were tried, so it may have one of lower energy.", "Nothing tests whether the two crystals would react, or whether this interface could be grown. Other faces, endings or oxygen contents can give very different values."], "substrate": {"formula": "Ca2Si", "space_group": "Pnma", "lattice_lengths_A": [7.59, 4.809, 8.998], "face": "(001)", "cells_in_the_ending": 1, "outer_planes_before_relaxing": "Ca, CaSi at 0.8 Å, CaSi at 2.4 Å", "hse06_gap_eV": 0.68, "r2scan_rvv10_gap_without_spin_orbit_coupling_eV": 0.5, "spin_orbit_coupling_included": false, "bare_ionisation_energy_eV": 2.78, "bare_electron_affinity_eV": 2.11}, "film": {"formula": "La2SiO5", "space_group": "P2_1/c", "lattice_lengths_A": [9.279, 7.502, 7.012], "face": "(10-1)", "cells_in_the_ending": 1, "outer_planes_before_relaxing": "O₂, O₃ at 0.4 Å, La₂Si at 1.0 Å, La₂Si at 1.3 Å", "note": "The lattice lengths are the unstrained crystal's, and the bare levels the strained film's.", "hse06_gap_eV": 6.24, "r2scan_rvv10_gap_without_spin_orbit_coupling_eV": 5.07, "spin_orbit_coupling_included": true, "bare_ionisation_energy_eV": 6.95, "bare_electron_affinity_eV": 0.71}, "fit": "1 cell of La₂SiO₅(10-1) on 2 of Ca₂Si(001), with [010] along [100], in 73.0 Å² and 156 atoms; the film is strained by +1.2% and −0.7% in the plane and +0.1% along its normal", "values": {"valence_offset_eV": -4.32, "conduction_offset_eV": 1.25, "work_of_separation_J_per_m2": 1.09, "shortest_distance_across_A": 2.27, "interface_dipole_eV": -0.15, "alignment": "straddling (type I), with the lower conduction edge in Ca₂Si and the higher valence edge in Ca₂Si"}, "standard_errors": {}, "definitions": {"valence_offset_eV": "The film's valence edge less the substrate's.", "conduction_offset_eV": "The film's conduction edge less the substrate's.", "work_of_separation_J_per_m2": "The energy to part the interface into two relaxed slabs, with the film still strained.", "shortest_distance_across_A": "The shortest distance between an atom of the substrate and one of the film.", "interface_dipole_eV": "How far joining raises the film's levels against the substrate's, from where a common vacuum level puts them."}, "search": ["the learned potential PET-MAD, with D3's dispersion, relaxed 32 placings, and has a work of separation of 1.18 J/m² for this one", "Ca₂Si ends, before relaxing and in one cell of its face, in Ca, CaSi at 0.8 Å, CaSi at 2.4 Å", "La₂SiO₅ ends, before relaxing and in one cell of its face, in O₂, O₃ at 0.4 Å, La₂Si at 1.0 Å, La₂Si at 1.3 Å"], "other_endings": [], "bonding": "shortest distance across 2.27 Å (O–Ca, the film's atom first); contacts within 1.17 times their covalent radii and 0.7 Å of both atoms' shortest: O–Ca 5.5 per nm² at 2.27–2.40 Å, Si–Ca 1.4 per nm² at 2.91 Å, La–Si 1.4 per nm² at 3.24 Å, La–Ca 1.4 per nm² at 4.11 Å", "structure": {"cell_A": [[0.0, 7.59, 0.0], [-9.618, 0.0, 0.0], [0.0, 0.0, 53.76]], "symbols": "Ca Si Ca Ca Si Ca Ca Si Ca Ca Si Ca Ca Si Ca Ca Si Ca Ca Si Ca Ca Si Ca Ca Si Ca Ca Si Ca Ca Si Ca Ca Si Ca Ca Si Ca Ca Si Ca Ca Si Ca Ca Si Ca Ca Si Ca Ca Si Ca Ca Si Ca Ca Si Ca O O O O O La La Si Si La La O O O O O O O O O O La La Si Si La La O O O O O O O O O O La La Si Si La La O O O O O O O O O O La La Si Si La La O O O O O O O O O O La La Si Si La La O O O O O O O O O O La La Si Si La La O O O O O", "substrate_atoms": 60, "positions_from_the_learned_potential_A": [[-1.2, 3.54, 6.58], [-3.61, 1.94, 7.21], [-3.62, 6.58, 7.22], [-1.2, 1.07, 8.7], [-1.21, 5.68, 8.85], [-3.61, 3.68, 9.6], [-3.6, 7.48, 10.87], [-1.2, 1.92, 11.54], [-1.2, 4.97, 11.8], [-3.61, 2.62, 13.15], [-3.61, 5.67, 13.41], [-1.2, 0.15, 14.08], [-1.2, 3.94, 15.37], [-3.61, 1.87, 16.04], [-3.61, 6.42, 16.3], [-1.2, 1.17, 17.65], [-1.2, 5.72, 17.91], [-3.61, 3.65, 18.58], [-3.61, 7.44, 19.87], [-1.2, 1.92, 20.54], [-1.2, 4.97, 20.8], [-3.61, 2.62, 22.15], [-3.61, 5.67, 22.41], [-1.2, 0.08, 23.11], [-1.16, 3.94, 24.32], [-3.62, 1.88, 25.03], [-3.67, 6.48, 25.25], [-1.22, 1.03, 26.58], [-1.22, 5.72, 26.62], [-3.5, 3.94, 27.32], [-6.01, 3.54, 6.58], [-8.42, 1.94, 7.21], [-8.42, 6.58, 7.22], [-6.01, 1.07, 8.7], [-6.02, 5.68, 8.85], [-8.42, 3.68, 9.6], [-8.41, 7.48, 10.87], [-6.01, 1.92, 11.54], [-6.01, 4.97, 11.8], [-8.42, 2.62, 13.15], [-8.42, 5.67, 13.41], [-6.01, 0.15, 14.08], [-6.01, 3.94, 15.37], [-8.42, 1.87, 16.04], [-8.42, 6.42, 16.3], [-6.01, 1.17, 17.65], [-6.01, 5.72, 17.91], [-8.42, 3.65, 18.58], [-8.42, 7.44, 19.87], [-6.01, 1.92, 20.54], [-6.01, 4.97, 20.8], [-8.42, 2.62, 22.15], [-8.42, 5.67, 22.41], [-6.01, 0.15, 23.1], [-6.03, 3.89, 24.43], [-8.37, 1.88, 25.09], [-8.34, 6.5, 25.3], [-5.88, 1.08, 26.9], [-6.0, 5.61, 26.98], [-8.42, 3.96, 27.47], [-6.36, 4.2, 47.18], [-0.18, 0.87, 46.9], [-2.71, 2.05, 46.76], [-7.7, 6.66, 46.67], [-2.72, 5.8, 46.53], [-7.72, 2.15, 46.34], [-4.08, 3.93, 46.25], [-6.92, 5.35, 46.16], [-1.29, 1.69, 46.04], [-4.01, 0.06, 45.86], [-0.42, 6.21, 45.87], [-5.51, 1.94, 45.56], [-0.52, 2.96, 45.42], [-5.58, 5.78, 45.3], [-8.0, 4.49, 45.24], [-1.76, 0.53, 44.94], [-7.87, 1.61, 44.06], [-1.63, 5.16, 43.76], [-4.03, 3.86, 43.76], [-9.16, 6.81, 43.61], [-4.21, 0.09, 43.52], [-9.19, 3.72, 43.25], [-5.57, 2.02, 43.11], [-8.42, 0.49, 42.98], [-2.7, 4.29, 42.89], [-5.57, 5.8, 42.77], [-1.94, 7.46, 42.64], [-6.9, 3.88, 42.36], [-1.97, 3.02, 42.25], [-7.09, 0.05, 42.14], [-9.47, 1.35, 42.07], [-3.28, 5.4, 41.82], [-9.33, 4.3, 40.88], [-3.13, 0.76, 40.63], [-5.51, 2.07, 40.56], [-1.02, 6.7, 40.44], [-5.68, 5.84, 40.34], [-1.03, 2.24, 40.04], [-7.04, 3.9, 39.93], [-0.27, 5.43, 39.81], [-4.18, 1.62, 39.72], [-7.03, 0.1, 39.58], [-3.43, 6.02, 39.47], [-8.37, 2.02, 39.18], [-3.43, 2.88, 39.07], [-8.55, 5.82, 38.95], [-1.32, 4.59, 38.89], [-4.73, 0.52, 38.63], [-1.17, 1.6, 37.69], [-4.58, 5.12, 37.44], [-6.97, 3.88, 37.37], [-2.47, 6.82, 37.26], [-7.15, 0.09, 37.15], [-2.47, 3.68, 36.86], [-8.49, 2.01, 36.74], [-1.72, 0.49, 36.61], [-5.63, 4.27, 36.51], [-8.48, 5.8, 36.4], [-4.87, 7.47, 36.28], [-0.23, 3.87, 35.99], [-4.88, 3.0, 35.89], [-0.38, 0.05, 35.77], [-2.77, 1.35, 35.69], [-6.19, 5.4, 35.45], [-2.62, 4.3, 34.51], [-6.05, 0.77, 34.23], [-8.45, 1.99, 34.12], [-3.93, 6.66, 34.02], [-8.6, 5.8, 33.96], [-3.98, 2.24, 33.69], [-0.34, 3.88, 33.62], [-3.16, 5.4, 33.39], [-7.1, 1.6, 33.29], [-0.29, 0.05, 33.21], [-6.28, 6.02, 33.12], [-1.72, 1.96, 32.82], [-6.36, 2.87, 32.66], [-1.83, 5.82, 32.54], [-4.23, 4.54, 32.48], [-7.62, 0.45, 32.22], [-4.17, 1.66, 31.28], [-7.42, 5.08, 31.19], [-0.26, 3.81, 31.14], [-5.39, 6.84, 30.81], [-0.35, 0.12, 30.67], [-5.41, 3.63, 30.42], [-1.83, 2.01, 30.54], [-4.58, 0.49, 30.17], [-8.53, 4.24, 30.36], [-1.72, 5.84, 29.88], [-7.71, 7.33, 29.91], [-3.13, 3.84, 29.54], [-7.83, 3.01, 29.58], [-3.12, 0.14, 29.54], [-5.61, 1.29, 29.17], [-9.03, 5.36, 29.28]], "relaxed_positions_A": [[-1.2, 3.54, 6.58], [-3.61, 1.94, 7.21], [-3.62, 6.58, 7.22], [-1.2, 1.07, 8.7], [-1.21, 5.68, 8.85], [-3.61, 3.68, 9.6], [-3.6, 7.48, 10.87], [-1.2, 1.92, 11.54], [-1.2, 4.97, 11.8], [-3.61, 2.62, 13.15], [-3.61, 5.67, 13.41], [-1.2, 0.15, 14.08], [-1.2, 3.94, 15.37], [-3.61, 1.87, 16.04], [-3.61, 6.42, 16.3], [-1.2, 1.17, 17.65], [-1.2, 5.72, 17.91], [-3.61, 3.65, 18.58], [-3.61, 7.44, 19.87], [-1.2, 1.92, 20.54], [-1.2, 4.97, 20.8], [-3.61, 2.62, 22.15], [-3.61, 5.67, 22.41], [-1.2, 0.09, 23.08], [-1.16, 3.95, 24.31], [-3.59, 1.89, 25.03], [-3.69, 6.49, 25.26], [-1.21, 1.04, 26.57], [-1.22, 5.69, 26.65], [-3.52, 3.94, 27.32], [-6.01, 3.54, 6.58], [-8.42, 1.94, 7.21], [-8.42, 6.58, 7.22], [-6.01, 1.07, 8.7], [-6.02, 5.68, 8.85], [-8.42, 3.68, 9.6], [-8.41, 7.48, 10.87], [-6.01, 1.92, 11.54], [-6.01, 4.97, 11.8], [-8.42, 2.62, 13.15], [-8.42, 5.67, 13.41], [-6.01, 0.15, 14.08], [-6.01, 3.94, 15.37], [-8.42, 1.87, 16.04], [-8.42, 6.42, 16.3], [-6.01, 1.17, 17.65], [-6.01, 5.72, 17.91], [-8.42, 3.65, 18.58], [-8.42, 7.44, 19.87], [-6.01, 1.92, 20.54], [-6.01, 4.97, 20.8], [-8.42, 2.62, 22.15], [-8.42, 5.67, 22.41], [-6.01, 0.16, 23.05], [-6.03, 3.89, 24.43], [-8.36, 1.89, 25.11], [-8.32, 6.51, 25.31], [-5.85, 1.09, 26.91], [-6.0, 5.61, 27.01], [-8.4, 3.95, 27.46], [-6.38, 4.19, 47.18], [-0.2, 0.86, 46.9], [-2.73, 2.04, 46.76], [-7.72, 6.65, 46.67], [-2.73, 5.79, 46.53], [-7.74, 2.15, 46.34], [-4.1, 3.92, 46.25], [-6.94, 5.34, 46.16], [-1.31, 1.68, 46.04], [-4.03, 0.05, 45.86], [-0.44, 6.2, 45.87], [-5.53, 1.93, 45.56], [-0.54, 2.95, 45.42], [-5.6, 5.77, 45.3], [-8.01, 4.48, 45.24], [-1.78, 0.52, 44.94], [-7.88, 1.6, 44.06], [-1.64, 5.16, 43.76], [-4.04, 3.85, 43.76], [-9.18, 6.8, 43.61], [-4.23, 0.08, 43.52], [-9.21, 3.71, 43.25], [-5.59, 2.01, 43.11], [-8.44, 0.49, 42.98], [-2.72, 4.29, 42.89], [-5.58, 5.79, 42.77], [-1.96, 7.45, 42.64], [-6.91, 3.87, 42.36], [-1.99, 3.01, 42.25], [-7.11, 0.04, 42.14], [-9.49, 1.35, 42.07], [-3.3, 5.39, 41.82], [-9.34, 4.3, 40.88], [-3.15, 0.75, 40.63], [-5.53, 2.06, 40.56], [-1.04, 6.69, 40.44], [-5.7, 5.83, 40.34], [-1.05, 2.23, 40.04], [-7.06, 3.9, 39.93], [-0.28, 5.42, 39.81], [-4.2, 1.61, 39.72], [-7.04, 0.09, 39.58], [-3.45, 6.02, 39.47], [-8.39, 2.02, 39.18], [-3.45, 2.87, 39.07], [-8.57, 5.81, 38.95], [-1.34, 4.58, 38.89], [-4.75, 0.51, 38.63], [-1.19, 1.59, 37.69], [-4.6, 5.11, 37.44], [-6.99, 3.88, 37.37], [-2.49, 6.82, 37.26], [-7.16, 0.08, 37.16], [-2.49, 3.67, 36.86], [-8.51, 2.01, 36.74], [-1.73, 0.48, 36.61], [-5.65, 4.27, 36.52], [-8.49, 5.79, 36.4], [-4.89, 7.46, 36.28], [-0.24, 3.86, 35.99], [-4.89, 3.0, 35.89], [-0.4, 0.04, 35.77], [-2.79, 1.35, 35.69], [-6.21, 5.39, 35.45], [-2.64, 4.3, 34.51], [-6.05, 0.77, 34.25], [-8.46, 2.01, 34.15], [-3.95, 6.67, 34.04], [-8.63, 5.8, 33.98], [-4.0, 2.25, 33.68], [-0.36, 3.88, 33.6], [-3.18, 5.41, 33.4], [-7.11, 1.6, 33.31], [-0.3, 0.05, 33.18], [-6.3, 6.03, 33.11], [-1.72, 1.96, 32.82], [-6.35, 2.87, 32.69], [-1.84, 5.83, 32.56], [-4.25, 4.54, 32.5], [-7.64, 0.46, 32.24], [-4.18, 1.64, 31.3], [-7.43, 5.07, 31.21], [-0.27, 3.81, 31.14], [-5.41, 6.83, 30.85], [-0.37, 0.13, 30.67], [-5.43, 3.61, 30.42], [-1.85, 2.01, 30.51], [-4.59, 0.47, 30.2], [-8.54, 4.23, 30.36], [-1.73, 5.82, 29.84], [-7.72, 7.35, 29.88], [-3.16, 3.84, 29.56], [-7.83, 3.0, 29.59], [-3.14, 0.11, 29.57], [-5.62, 1.28, 29.2], [-9.02, 5.35, 29.28]], "largest_force_eV_per_A": 0.056}, "run_times": ["structure search with the learned potential PET-MAD and D3 (156 atoms): 376 s on 16 vCPUs (AMD EPYC).", "r²SCAN+rVV10 potentials and edges of a bulk crystal in our DFT code, 2 runs (12 to 32 atoms): 7 to 19 s each on 16 vCPUs (AMD EPYC, Intel Xeon).", "HSE06 band edges of a bulk crystal in our DFT code (12 atoms): 19 s on 16 vCPUs (Intel Xeon).", "HSE06 band edges of a bulk crystal in our DFT code (32 atoms): 12 s on 60 vCPUs (AMD EPYC).", "r²SCAN+rVV10 relaxation of a slab in our DFT code, 3 runs (60 to 156 atoms): 33 to 289 s each on 16 vCPUs (AMD EPYC).", "r²SCAN+rVV10 single point of a slab in our DFT code, 3 runs (60 to 156 atoms): 39 to 220 s each on 16 vCPUs (Intel Xeon)."]}